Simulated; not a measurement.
{"formula": "Na3YF7", "space_group": "Cm", "property": "magnetic ground state among collinear orders", "method": {"name": "r²SCAN", "program": "dft", "known_error": "On oxides and halides that come out as metals without a U in our tests, it told rightly whether a magnet has a net moment or is an antiferromagnet in 25 of 44, and gave moments to 32 of 38 that have no magnetic order. Its competing phases and elements may have used any of our builds. Put on one zero, their energies agreed within 0.13 meV per atom in nine of ten, but about one magnetic run in fifty ended in another state."}, "notes": ["The moments are spins alone, and a site's is that within a sphere whose radius is about 0.4 of its atom's shortest bond.", "A label such as F5 counts that element's sites, in the structure's order.", "r²SCAN can give a metal moments that are too large, or that the real one lacks, and can choose the wrong order."], "caution": "Some of these results are doubtful; see the notes after them.", "structure": {"cell": {"a": 8.12, "b": 7.847, "c": 6.205, "beta": 130.63}, "sites": [["Na", "2a", 0, 0, 0], ["Na", "4b", 0.0036, 0.278, 0.5675], ["Y", "2a", 0.5662, 0, 1.128], ["F", "2a", -0.0997, 0, 0.5261], ["F", "2a", 0.363, 0, 0.2388], ["F", "2a", 0.6762, 0, 0.8888], ["F", "4b", 0.1191, 0.2327, 0.3015], ["F", "4b", 0.3659, 0.2115, 0.8109]], "relaxed_in": "r²SCAN", "starting_structure": "a guess, made by putting other elements into another crystal's structure, and relaxing or resizing it with learned potentials"}, "values": {"magnetic_order": "ferromagnetic", "kind_of_order_is_decided_in_this_method": false, "net_moment_μB_per_formula_unit": 1.0, "magnetisation_T": 0.078, "site_moments_μB": {"F5": 0.25, "F4": 0.27}, "spin_polarisation_at_fermi_level_percent": -100, "whole_band_gap_of_the_insulating_spin_eV": 7.78, "list_of_orders": [{"order": "parallel spins", "energy_meV_per_magnetic_atom": 0}, {"order": "spins opposed in none of the F5–F5 pairs at 3.32 Å and all of the F4–F4 pairs at 4.07 Å", "energy_meV_per_magnetic_atom": 0.0}, {"order": "spins opposed in all of the F5–F5 pairs at 3.32 Å and all of the F4–F4 pairs at 4.07 Å", "energy_meV_per_magnetic_atom": 0.8}]}, "ground_state": {"method": "r²SCAN", "program": "dft", "energy_above_hull_meV_per_atom": 74}, "notes_on_the_results": {"notes": ["By their coarse meshes of k-points, the list's energies can be several meV off.", "The polarisation is averaged over about 0.1 eV, and is negative since it favours the minority spin.", "The crystal's relaxation moved far from the starting structure.", "The magnetic order is undecided, since the lowest states are too close to rank with confidence. One of them has opposed spins and no net moment, and the values are for another.", "This is the lowest state found from 19 collinear starts. The list's distances and energies, per magnetic atom, are from rougher runs with fewer k-points, on the structure relaxed from parallel spins. With the full k-points, and relaxed only where that promised a gain, the best other state lies within 0.1 meV per magnetic atom of it. The list leaves out further states, from +0.8 up. The atoms that count as magnetic here are 4/7 of the F.", "It is a half-metal, with its gap in the majority spin. The crystal's carriers and moments are those of holes in its anions' p bands. A functional without exact exchange spreads such holes too far, and so can a hybrid on the same symmetric structure. A real crystal would probably trap them, on single anions or in bonds between two, and not be a magnetic metal."]}}